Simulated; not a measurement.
{"series": "Pairs of Al on a site of Y with a defect on a site of O in bixbyite Y2O3, at the charge +2", "what_changes": "the partner", "about": "These values are gathered from the members' own records, and the series may have further members that aren't given here. A pair of members is compared in the methods that have both. The methods disagree on it if two put it in opposite orders, each by more than any stated margin, and it's otherwise too close to tell if one is within that margin. Signs are counted likewise. A percentage is null where the mean size is within the margin. Agreement between methods doesn't show that they're right.", "quantities": [{"quantity": "the relaxation volume with the Fermi level tied to the conduction band's edge, in Å³", "methods_and_checks": ["Plane-wave PAW DFT, from supercells' stresses, with each method on its own lattice. Against measurements, and as a share of their mean size, HSE06 missed the volumes of 12 dopants in Si, Ge, GaAs and diamond by 20% on average, the pressure shifts of 16 levels in Si, Ge, GaAs and InP by 19%, and the traceless dipoles of 6 defects in Si and diamond by 26%, with every clear sign right. Most of those levels' shifts are largely the band's own. No other host was checked, and so no oxide or nitride."], "members": [{"member": "N on a site of O", "HSE06": 5.9, "DD-r²SCAN": 5.1, "r²SCAN": 4.7}, {"member": "a vacancy of O", "HSE06": -2.7, "DD-r²SCAN": -3.1, "r²SCAN": -3.5}], "agreement": {"margin": 0.7, "all methods": {"on_each_member's_sign": {"agree": 2, "disagree": 0}, "on_each_pair's_order": {"agree": 1, "disagree": 0}}, "DD-r²SCAN against HSE06": {"on_each_member's_sign": {"agree": 2, "disagree": 0}, "on_each_pair's_order": {"agree": 1, "disagree": 0}, "mean_difference": -0.6, "mean_absolute_difference_as_percent_of_the_mean_size": 14.0, "mean_absolute_difference_in_changes_between_members_as_percent_of_their_mean_size": 4.7}, "r²SCAN against HSE06": {"on_each_member's_sign": {"agree": 2, "disagree": 0}, "on_each_pair's_order": {"agree": 1, "disagree": 0}, "mean_difference": -1.0, "mean_absolute_difference_as_percent_of_the_mean_size": 23.3, "mean_absolute_difference_in_changes_between_members_as_percent_of_their_mean_size": 4.7}}}]}